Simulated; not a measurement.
{"formula": "Ba3CaGe2O6", "space_group": "P-3m1", "property": "dielectric response", "method": {"name": "r²SCAN perturbation theory, at 0 K", "program": "dft", "known_error": "In our tests against measurements, in r²SCAN, electronic permittivities of main-group and closed-shell compounds were typically 4% too high (65 crystals), and static ones under 20 were 4% off (85, mostly measured at room temperature)."}, "notes": ["The indices and the reflectance, at normal incidence, hold well below the gap and above the vibrations, and the polarisability is by Clausius and Mossotti's relation. A single permittivity is a mean over directions, and the single index and the reflectance follow from the mean electronic permittivity. The principal indices are listed lowest first, and the birefringence is their spread.", "Tensors have x along a and y in the plane of a and b, and a Born tensor is that of the atom at its site's listed position, with a row for each direction of the field. An element's sites are numbered in the structure's order.", "The listed frequencies are harmonic, at Γ and transverse, with each degenerate set given once, and a negative one is imaginary. Stability away from Γ wasn't calculated.", "The remaining notes are on the crystal's structure and ground state.", "The gap in r²SCAN is typically 20 to 30% too narrow, by our tests."], "caution": "Some of these results are doubtful; see the notes after them.", "structure": {"cell": {"a": 5.935, "c": 6.988}, "sites": [["Ba", "1a", 0, 0, 0], ["Ba", "2d", "1/3", "2/3", 0.357], ["Ca", "1b", 0, 0, 0.5], ["Ge", "2d", "1/3", "2/3", 0.8306], ["O", "6i", 0.1782, 0.8218, 0.6976]], "relaxed_in": "r²SCAN", "starting_structure": "a guess, made by putting other elements into another crystal's structure, and relaxing or resizing it with learned potentials"}, "values": {"static_permittivity": 16.7, "electronic_permittivity": 4.19, "ionic_permittivity": 12.5, "refractive_index": 2.05, "principal_refractive_indices": [2.042, 2.049, 2.049], "birefringence": 0.008, "reflectance_below_the_gap": 0.118, "electronic_polarisability_Å3_per_formula_unit": 26.2, "static_permittivity_tensor": [[19.1, 0, 0], [0, 19.1, 0], [0, 0, 12.1]], "electronic_permittivity_tensor": [[4.2, 0, 0], [0, 4.2, 0], [0, 0, 4.17]], "born_charges_e": [{"site": "Ba1", "mean": 2.88, "tensor": [[2.83, 0, 0], [0, 2.83, 0], [0, 0, 2.98]]}, {"site": "Ba2", "mean": 2.53, "tensor": [[2.54, 0, 0], [0, 2.54, 0], [0, 0, 2.53]]}, {"site": "Ca", "mean": 2.82, "tensor": [[2.84, 0, 0], [0, 2.84, 0], [0, 0, 2.77]]}, {"site": "Ge", "mean": 1.65, "tensor": [[1.5, 0, 0], [0, 1.5, 0], [0, 0, 1.93]]}, {"site": "O", "mean": -2.34, "tensor": [[-2.59, 0.51, -0.72], [0.51, -2.0, 0.42], [-0.33, 0.19, -2.44]]}], "infrared_active_frequencies_cm-1": [76, 105, 110, 153, 182, 274, 293, 305, 365, 566, 664], "permittivity_that_each_adds": [0.73, 6.49, 0.22, 1.26, 1.11, 0.7, 0.35, 0.16, 0.66, 0.71, 0.14], "other_optical_frequencies_cm-1": [-14, 85, 92, 104, 128, 178, 199, 325, 435, 564, 717], "highest_polar_longitudinal_frequency_cm-1": 708}, "ground_state": {"method": "r²SCAN", "program": "dft", "energy_above_hull_meV_per_atom": 0, "magnetic_order": "none"}, "notes_on_the_results": {"notes": ["Of the 12.5 that the ions add to the mean permittivity, 6.49 comes from the vibration at 105 cm⁻¹ (kinetic energy 41% Ba, 31% Ge and 24% O), 1.26 from that at 153 cm⁻¹ (41% Ba, 31% Ge and 20% O) and 1.11 from that at 182 cm⁻¹ (85% O and 13% Ge).", "The lowest optical vibration's kinetic energy is 100% O, and the highest one's 93% O.", "The lowest frequency is too near zero to tell whether the crystal would distort, since for such a vibration a real one under 32 cm⁻¹ can't be told from an imaginary one.", "The structure's symmetry forbids piezoelectricity."]}, "run_times": {"this_property": ["r²SCAN DFPT Γ-point phonons, permittivity and Born charges with their ground state (12 atoms, 100 k-points, further k-points of its own for the field's response): 37 s on 16 vCPUs (AMD EPYC)."]}}